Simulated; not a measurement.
{"material": "Cm InGa₃N₄(010) [wurtzite (11-20)] on Cmce P(010)", "family": "junctions of semiconductors and insulators", "design": {"substrate": "P", "film": "InGa3N4", "fit": 1}, "method": "One abrupt interface between two stoichiometric slabs in vacuum, at 0 K, with the film strained to the substrate. Indices are on the axes of each space group's standard setting. Each crystal was relaxed beforehand in r²SCAN+rVV10 in VASP. The learned potential PET-MAD ranked its faces and endings, and with D3 chose the arrangement, and but for magnetic metals and some other magnets set the film's thinning and inner displacements and each slab's far face, which DFT holds as they are. r²SCAN+rVV10 in our DFT code (PAW, 480 eV, dipole correction) relaxed up to 6 Å on each side of the interface, and the same atoms of each slab alone, for up to three pairs of endings. The values are those of the pair with the highest work of separation less the cost of its two cuts, which is the potential's less what the bare slabs gain in DFT. Band edges are those of the unstrained bulk crystals in HSE06, plus any spin–orbit shift from r²SCAN in VASP, lined up by the atoms' potentials in each slab's middle, and followed to the interface along any field there.", "check_against_measurements": {"summary": "The valence offsets were compared with published measurements on 103 pairs, whatever face was measured, and the conduction offsets on 40, many of them derived from measured gaps. They were 0.91 and 0.93 eV off (root mean square). Half of the valence offsets were within 0.38 eV, but 19 missed by over 1 eV, and the worst by 3.9 eV. Sorted afterwards, those with a face that is said to be made neutral by a partly filled plane, or with a warning of a field, did no better than predicting no change, and those with a gap of over 6 eV were about 1.2 eV off. The work and the dipole are unchecked. About a fifth of the library was added after this comparison: most of its magnets, ordered alloys and semimetals, every crystal of over 24 atoms, and those with Pr, Nd or a noble gas.", "properties": {"valence offset": {"bar": "missed, with a mean error in a change of 0.92 eV, against a bar of 0.35 and 1.76 for predicting no change", "least_change_taken_as_resolved": "0.95 eV"}, "conduction offset": {"bar": "missed, with a mean error in a change of 0.70 eV, against a bar of 0.35 and 1.42 for predicting no change", "least_change_taken_as_resolved": "0.95 eV"}}}, "known_limit": "Our DFT code often warns that a k-mesh, which is shifted off Γ, lacks the crystal's symmetry. For 107 bulk crystals with that warning, the HSE06 gaps were within 0.1 eV of VASP's. Its effect on the slabs is untested.", "warnings": ["InGa₃N₄ is a small ordered cell, which stands for a crystal whose mixed atoms are usually disordered. Its gap and band edges may differ from a random one's by a few tenths of an eV.", "Nothing tests how far the two crystals would react in time, or whether this interface could be grown. Other faces, endings or oxygen contents can give very different values."], "caution": "Some of these results are doubtful; see the notes after them.", "substrate": {"formula": "P", "space_group": "Cmce", "lattice_lengths_A": [3.287, 10.659, 4.484], "face": "(010)", "cells_in_the_ending": 1, "outer_planes_before_relaxing": "P₂, P₂ at 2.1 Å", "hse06_gap_eV": 0.39, "r2scan_rvv10_gap_without_spin_orbit_coupling_eV": 0.01, "spin_orbit_coupling_included": false, "bare_ionisation_energy_eV": 4.66, "bare_electron_affinity_eV": 4.26}, "film": {"formula": "InGa3N4", "space_group": "Cm", "lattice_lengths_A": [12.058, 3.263, 5.677], "face": "(010)", "cells_in_the_ending": 1, "outer_planes_before_relaxing": "InGa₃N₄, InGa₃N₄ at 1.6 Å", "on_the_relaxed_bare_face": "each element's outermost atom lies at a depth of 0.0 Å for N, 0.1 Å for In and 0.4 Å for Ga", "note": "The lattice lengths are the unstrained crystal's, and the bare levels the strained film's.", "hse06_gap_eV": 2.19, "r2scan_rvv10_gap_without_spin_orbit_coupling_eV": 1.36, "spin_orbit_coupling_included": true, "bare_ionisation_energy_eV": 6.14, "bare_electron_affinity_eV": 3.96}, "fit": "2 cells of InGa₃N₄(010) on 8 of P(010), with [001] along [10-1], in 117.9 Å² and 384 atoms; the film is strained by +1.2% and −3.8% in the plane and +1.1% along its normal", "values": {"valence_offset_eV": -1.61, "conduction_offset_eV": 0.18, "work_of_separation_J_per_m2": 0.6, "shortest_distance_across_A": 1.72, "interface_dipole_eV": -0.13, "alignment": "straddling (type I), with the lower conduction edge in P and the higher valence edge in P"}, "standard_errors": {}, "definitions": {"valence_offset_eV": "The film's valence edge less the substrate's.", "conduction_offset_eV": "The film's conduction edge less the substrate's.", "work_of_separation_J_per_m2": "The energy to part the interface into two relaxed slabs, with the film still strained.", "shortest_distance_across_A": "The shortest distance between an atom of the substrate and one of the film.", "interface_dipole_eV": "How far joining raises the film's levels against the substrate's, from where a common vacuum level puts them."}, "search": ["the learned potential PET-MAD, with D3's dispersion, relaxed 32 placings, and has a work of separation of 0.61 J/m² for this one", "P ends, before relaxing and in one cell of its face, in P₂, P₂ at 2.1 Å", "InGa₃N₄ ends, before relaxing and in one cell of its face, in InGa₃N₄, InGa₃N₄ at 1.6 Å", "InGa₃N₄'s indices are on its ordered cell's axes, and its (010) is the (11-20) face of its parent wurtzite"], "other_endings": [], "bonding": "shortest distance across 1.72 Å (N–P, the film's atom first); contacts within 1.17 times their covalent radii and 0.7 Å of both atoms' shortest: N–P 1.7 per nm² at 1.72–1.78 Å, Ga–P 1.7 per nm² at 2.50–2.67 Å, In–P 1.7 per nm² at 2.70–2.77 Å", "structure": {"cell_A": [[3.287, 4.484, 0.0], [-16.436, 13.451, 0.0], [0.0, 0.0, 61.44]], "symbols": "P P P P P P P P P P P P P P P P P P P P P P P P P P P P P P P P P P P P P P P P P P P P P P P P P P P P P P P P P P P P P P P P P P P P P P P P P P P P P P P P P P P P P P P P P P P P P P P P P P P P P P P P P P P P P P P P P P P P P P P P P P P P P P P P P P P P P P P P P P P P P P P P P P P P P P P P P P P P P P P P In Ga Ga Ga N N N N In Ga Ga Ga N N N N In Ga Ga Ga N N N N In Ga Ga Ga N N N N In Ga Ga Ga N N N N In Ga Ga Ga N N N N In Ga Ga Ga N N N N In Ga Ga Ga N N N N In Ga Ga Ga N N N N In Ga Ga Ga N N N N In Ga Ga Ga N N N N In Ga Ga Ga N N N N In Ga Ga Ga N N N N In Ga Ga Ga N N N N In Ga Ga Ga N N N N In Ga Ga Ga N N N N In Ga Ga Ga N N N N In Ga Ga Ga N N N N In Ga Ga Ga N N N N In Ga Ga Ga N N N N In Ga Ga Ga N N N N In Ga Ga Ga N N N N In Ga Ga Ga N N N N In Ga Ga Ga N N N N In Ga Ga Ga N N N N In Ga Ga Ga N N N N In Ga Ga Ga N N N N In Ga Ga Ga N N N N", "substrate_atoms": 160, "positions_from_the_learned_potential_A": [[-11.51, 15.34, 6.94], [-13.16, 13.89, 6.93], [-11.51, 16.13, 9.03], [-13.16, 17.59, 9.02], [-13.15, 15.31, 12.24], [-11.5, 13.84, 12.24], [-13.15, 16.08, 14.36], [-14.79, 13.06, 14.36], [-11.5, 15.31, 17.57], [-13.15, 13.84, 17.57], [-11.5, 16.08, 19.68], [-13.15, 17.55, 19.68], [-13.15, 15.31, 22.9], [-11.5, 13.84, 22.9], [-13.15, 16.08, 25.01], [-14.79, 13.06, 25.01], [-11.49, 15.19, 27.91], [-13.2, 13.8, 28.07], [-11.6, 15.98, 29.96], [-13.13, 17.54, 30.1], [-8.23, 10.86, 6.94], [-9.87, 9.4, 6.93], [-8.23, 11.64, 9.03], [-9.87, 13.1, 9.02], [-9.86, 10.82, 12.24], [-8.22, 9.35, 12.24], [-9.86, 11.6, 14.36], [-8.22, 13.06, 14.36], [-8.22, 10.82, 17.57], [-9.86, 9.35, 17.57], [-8.22, 11.6, 19.68], [-9.86, 13.06, 19.68], [-9.86, 10.82, 22.9], [-8.22, 9.35, 22.9], [-9.86, 11.6, 25.01], [-8.22, 13.06, 25.01], [-8.22, 11.02, 28.39], [-9.76, 9.48, 28.36], [-8.33, 11.91, 31.02], [-10.07, 13.18, 30.44], [-11.51, 10.86, 6.94], [-9.87, 13.89, 6.93], [-11.51, 11.64, 9.03], [-13.16, 13.1, 9.02], [-13.15, 10.82, 12.24], [-8.22, 13.84, 12.24], [-13.15, 11.6, 14.36], [-11.5, 13.06, 14.36], [-11.5, 10.82, 17.57], [-9.86, 13.84, 17.57], [-11.5, 11.6, 19.68], [-13.15, 13.06, 19.68], [-13.15, 10.82, 22.9], [-8.22, 13.84, 22.9], [-13.15, 11.6, 25.01], [-11.5, 13.06, 25.01], [-11.48, 10.84, 28.13], [-9.8, 13.79, 28.25], [-11.55, 11.53, 30.25], [-13.24, 12.95, 30.17], [-4.94, 10.86, 6.94], [-6.58, 9.4, 6.93], [-8.23, 7.16, 9.03], [-9.87, 8.62, 9.02], [-6.57, 10.82, 12.24], [-4.93, 9.35, 12.24], [-6.57, 11.6, 14.36], [-8.22, 8.58, 14.36], [-4.93, 10.82, 17.57], [-6.57, 9.35, 17.57], [-8.22, 7.11, 19.68], [-9.86, 8.58, 19.68], [-6.57, 10.82, 22.9], [-4.93, 9.35, 22.9], [-6.57, 11.6, 25.01], [-8.22, 8.58, 25.01], [-8.17, 6.79, 28.31], [-6.48, 9.74, 28.58], [-8.07, 7.42, 30.48], [-9.85, 8.79, 30.53], [-1.65, 6.38, 6.94], [-3.3, 4.92, 6.93], [-1.65, 7.16, 9.03], [-3.3, 8.62, 9.02], [-3.29, 6.34, 12.24], [-1.64, 4.87, 12.24], [-3.29, 7.11, 14.36], [-4.93, 4.1, 14.36], [-1.64, 6.34, 17.57], [-3.29, 4.87, 17.57], [-1.64, 7.11, 19.68], [-3.29, 8.58, 19.68], [-3.29, 6.34, 22.9], [-1.64, 4.87, 22.9], [-3.29, 7.11, 25.01], [-4.93, 4.1, 25.01], [-1.65, 6.6, 28.19], [-3.31, 5.16, 28.14], [-1.62, 7.46, 30.27], [-3.14, 9.04, 30.21], [-4.94, 6.38, 6.94], [-3.3, 9.4, 6.93], [-4.94, 7.16, 9.03], [-6.58, 8.62, 9.02], [-6.57, 6.34, 12.24], [-4.93, 4.87, 12.24], [-6.57, 7.11, 14.36], [-4.93, 8.58, 14.36], [-4.93, 6.34, 17.57], [-3.29, 9.35, 17.57], [-4.93, 7.11, 19.68], [-6.57, 8.58, 19.68], [-6.57, 6.34, 22.9], [-4.93, 4.87, 22.9], [-6.57, 7.11, 25.01], [-4.93, 8.58, 25.01], [-4.9, 6.64, 28.45], [-3.28, 9.77, 28.12], [-4.75, 8.07, 31.46], [-6.58, 9.14, 30.77], [-14.8, 15.34, 6.94], [-0.01, 0.44, 6.93], [1.64, 2.67, 9.03], [-0.01, 4.14, 9.02], [-0.0, 1.85, 12.24], [-14.79, 13.84, 12.24], [0.0, 2.63, 14.36], [1.64, 4.1, 14.36], [-14.79, 15.31, 17.57], [-0.0, 0.39, 17.57], [1.64, 2.63, 19.68], [0.0, 4.1, 19.68], [-0.0, 1.85, 22.9], [-14.79, 13.84, 22.9], [0.0, 2.63, 25.01], [1.64, 4.1, 25.01], [-14.8, 15.33, 28.07], [-0.07, 0.5, 28.07], [1.62, 2.68, 30.15], [0.11, 4.28, 30.23], [-1.65, 1.89, 6.94], [-0.01, 4.92, 6.93], [-1.65, 2.67, 9.03], [-3.3, 4.14, 9.02], [0.0, 6.34, 12.24], [1.64, 4.87, 12.24], [0.0, 7.11, 14.36], [-1.64, 4.1, 14.36], [-1.64, 1.85, 17.57], [-0.0, 4.87, 17.57], [-1.64, 2.63, 19.68], [-3.29, 4.1, 19.68], [0.0, 6.34, 22.9], [1.64, 4.87, 22.9], [0.0, 7.11, 25.01], [-1.64, 4.1, 25.01], [-1.63, 2.05, 28.27], [-0.02, 5.12, 28.16], [-1.62, 2.92, 30.36], [-3.22, 4.43, 30.25], [-8.36, 11.16, 54.35], [-7.26, 8.18, 54.04], [-4.37, 7.65, 54.08], [-11.36, 11.49, 53.99], [-6.73, 9.94, 54.29], [-6.01, 6.9, 54.51], [-11.08, 13.32, 54.16], [-10.17, 10.13, 54.34], [-5.96, 5.65, 52.8], [-9.95, 13.7, 52.65], [-10.07, 9.05, 52.72], [-5.78, 10.31, 52.67], [-12.57, 11.02, 52.59], [-8.41, 12.55, 52.76], [-8.54, 7.75, 52.65], [-4.38, 8.93, 52.65], [-8.37, 11.3, 51.05], [-7.49, 8.1, 50.98], [-4.32, 7.87, 51.0], [-11.52, 11.39, 50.97], [-6.76, 9.91, 51.0], [-5.97, 6.91, 51.07], [-11.0, 13.32, 50.99], [-10.09, 10.07, 51.03], [-5.9, 5.67, 49.37], [-9.97, 13.69, 49.37], [-10.07, 9.02, 49.37], [-5.78, 10.26, 49.37], [-12.51, 11.02, 49.37], [-8.43, 12.55, 49.37], [-8.55, 7.72, 49.37], [-4.34, 8.94, 49.37], [-8.37, 11.27, 47.72], [-7.5, 8.08, 47.72], [-4.32, 7.9, 47.72], [-11.53, 11.38, 47.72], [-6.76, 9.9, 47.72], [-5.96, 6.94, 47.72], [-11.01, 13.33, 47.72], [-10.09, 10.07, 47.72], [-5.9, 5.67, 46.07], [-9.97, 13.69, 46.07], [-10.07, 9.02, 46.07], [-5.78, 10.26, 46.07], [-12.51, 11.02, 46.07], [-8.43, 12.55, 46.07], [-8.55, 7.72, 46.07], [-4.34, 8.94, 46.07], [-8.37, 11.27, 44.42], [-7.5, 8.08, 44.42], [-4.32, 7.9, 44.42], [-11.53, 11.38, 44.42], [-6.76, 9.9, 44.42], [-5.96, 6.94, 44.42], [-11.01, 13.33, 44.42], [-10.09, 10.07, 44.42], [-5.9, 5.67, 42.77], [-9.97, 13.69, 42.77], [-10.07, 9.02, 42.77], [-5.78, 10.26, 42.77], [-12.51, 11.02, 42.77], [-8.43, 12.55, 42.77], [-8.55, 7.72, 42.77], [-4.34, 8.94, 42.77], [-8.37, 11.27, 41.12], [-7.5, 8.08, 41.12], [-4.32, 7.9, 41.12], [-11.53, 11.38, 41.12], [-6.76, 9.9, 41.12], [-5.96, 6.94, 41.12], [-11.01, 13.33, 41.12], [-10.09, 10.07, 41.12], [-5.9, 5.67, 39.47], [-9.97, 13.69, 39.47], [-10.07, 9.02, 39.47], [-5.78, 10.26, 39.47], [-12.51, 11.02, 39.47], [-8.43, 12.55, 39.47], [-8.55, 7.72, 39.47], [-4.34, 8.94, 39.47], [-8.37, 11.27, 37.82], [-7.5, 8.08, 37.82], [-4.32, 7.9, 37.82], [-11.53, 11.38, 37.82], [-6.76, 9.9, 37.82], [-5.96, 6.94, 37.82], [-11.01, 13.33, 37.82], [-10.09, 10.07, 37.82], [-5.91, 5.68, 36.11], [-9.96, 13.72, 36.2], [-10.06, 9.01, 36.19], [-5.79, 10.27, 36.21], [-12.51, 11.04, 36.2], [-8.43, 12.54, 36.12], [-8.55, 7.71, 36.22], [-4.36, 8.95, 36.15], [-8.4, 11.3, 34.45], [-7.5, 8.05, 34.59], [-4.33, 7.87, 34.54], [-11.56, 11.45, 34.54], [-6.84, 9.87, 34.58], [-5.98, 6.91, 34.37], [-10.99, 13.36, 34.52], [-10.12, 10.11, 34.53], [-5.78, 5.76, 32.54], [-9.91, 13.87, 32.99], [-10.03, 8.98, 33.01], [-5.8, 10.35, 33.05], [-12.51, 11.1, 32.96], [-8.46, 12.57, 32.69], [-8.69, 7.69, 33.15], [-4.43, 9.01, 32.85], [-0.14, 4.43, 54.35], [0.96, 1.45, 54.04], [-12.59, 14.37, 54.08], [-3.15, 4.76, 53.99], [1.49, 3.22, 54.29], [-14.23, 13.63, 54.51], [-2.86, 6.6, 54.16], [-1.95, 3.41, 54.34], [-14.18, 12.38, 52.8], [-1.73, 6.97, 52.65], [-1.85, 2.33, 52.72], [2.44, 3.58, 52.67], [-4.35, 4.3, 52.59], [-0.19, 5.82, 52.76], [-0.32, 1.03, 52.65], [-12.6, 15.66, 52.65], [-0.15, 4.57, 51.05], [0.73, 1.37, 50.98], [-12.54, 14.6, 51.0], [-3.31, 4.67, 50.97], [1.46, 3.19, 51.0], [-14.19, 13.64, 51.07], [-2.79, 6.6, 50.99], [-1.87, 3.34, 51.03], [-14.12, 12.39, 49.37], [-1.75, 6.96, 49.37], [-1.85, 2.29, 49.37], [2.44, 3.54, 49.37], [-4.29, 4.29, 49.37], [-0.21, 5.82, 49.37], [-0.33, 1.0, 49.37], [-12.55, 15.67, 49.37], [-0.15, 4.55, 47.72], [0.72, 1.36, 47.72], [-12.53, 14.62, 47.72], [-3.31, 4.66, 47.72], [1.46, 3.17, 47.72], [-14.18, 13.67, 47.72], [-2.8, 6.6, 47.72], [-1.87, 3.34, 47.72], [-14.12, 12.39, 46.07], [-1.75, 6.96, 46.07], [-1.85, 2.29, 46.07], [2.44, 3.54, 46.07], [-4.29, 4.29, 46.07], [-0.21, 5.82, 46.07], [-0.33, 1.0, 46.07], [-12.55, 15.67, 46.07], [-0.15, 4.55, 44.42], [0.72, 1.36, 44.42], [-12.53, 14.62, 44.42], [-3.31, 4.66, 44.42], [1.46, 3.17, 44.42], [-14.18, 13.67, 44.42], [-2.8, 6.6, 44.42], [-1.87, 3.34, 44.42], [-14.12, 12.39, 42.77], [-1.75, 6.96, 42.77], [-1.85, 2.29, 42.77], [2.44, 3.54, 42.77], [-4.29, 4.29, 42.77], [-0.21, 5.82, 42.77], [-0.33, 1.0, 42.77], [-12.55, 15.67, 42.77], [-0.15, 4.55, 41.12], [0.72, 1.36, 41.12], [-12.53, 14.62, 41.12], [-3.31, 4.66, 41.12], [1.46, 3.17, 41.12], [-14.18, 13.67, 41.12], [-2.8, 6.6, 41.12], [-1.87, 3.34, 41.12], [-14.12, 12.39, 39.47], [-1.75, 6.96, 39.47], [-1.85, 2.29, 39.47], [2.44, 3.54, 39.47], [-4.29, 4.29, 39.47], [-0.21, 5.82, 39.47], [-0.33, 1.0, 39.47], [-12.55, 15.67, 39.47], [-0.15, 4.55, 37.82], [0.72, 1.36, 37.82], [-12.53, 14.62, 37.82], [-3.31, 4.66, 37.82], [1.46, 3.17, 37.82], [-14.18, 13.67, 37.82], [-2.8, 6.6, 37.82], [-1.87, 3.34, 37.82], [-14.12, 12.44, 36.13], [-1.74, 6.97, 36.22], [-1.86, 2.27, 36.18], [2.45, 3.55, 36.23], [-4.31, 4.3, 36.22], [-0.22, 5.79, 36.14], [-0.33, 0.99, 36.22], [-12.54, 15.69, 36.2], [-0.2, 4.53, 34.43], [0.73, 1.38, 34.58], [-12.51, 14.7, 34.51], [-3.34, 4.66, 34.55], [1.4, 3.17, 34.63], [-14.14, 13.72, 34.46], [-2.84, 6.6, 34.57], [-1.92, 3.33, 34.52], [-14.08, 12.47, 32.77], [-1.59, 7.02, 33.14], [-1.9, 2.09, 33.0], [2.62, 3.64, 33.24], [-4.4, 4.32, 33.05], [-0.29, 5.78, 32.77], [-0.41, 0.99, 33.1], [-12.53, 15.8, 32.95]], "relaxed_positions_A": [[-11.51, 15.34, 6.94], [-13.16, 13.89, 6.93], [-11.51, 16.13, 9.03], [-13.16, 17.59, 9.02], [-13.15, 15.31, 12.24], [-11.5, 13.84, 12.24], [-13.15, 16.08, 14.36], [-14.79, 13.06, 14.36], [-11.5, 15.31, 17.57], [-13.15, 13.84, 17.57], [-11.5, 16.08, 19.68], [-13.15, 17.55, 19.68], [-13.15, 15.31, 22.9], [-11.5, 13.84, 22.9], [-13.15, 16.08, 25.01], [-14.79, 13.06, 25.01], [-11.51, 15.24, 27.95], [-13.22, 13.84, 28.09], [-11.63, 16.03, 30.01], [-13.16, 17.6, 30.12], [-8.23, 10.86, 6.94], [-9.87, 9.4, 6.93], [-8.23, 11.64, 9.03], [-9.87, 13.1, 9.02], [-9.86, 10.82, 12.24], [-8.22, 9.35, 12.24], [-9.86, 11.6, 14.36], [-8.22, 13.06, 14.36], [-8.22, 10.82, 17.57], [-9.86, 9.35, 17.57], [-8.22, 11.6, 19.68], [-9.86, 13.06, 19.68], [-9.86, 10.82, 22.9], [-8.22, 9.35, 22.9], [-9.86, 11.6, 25.01], [-8.22, 13.06, 25.01], [-8.22, 11.1, 28.31], [-9.74, 9.52, 28.36], [-8.33, 11.96, 31.02], [-10.09, 13.2, 30.45], [-11.51, 10.86, 6.94], [-9.87, 13.89, 6.93], [-11.51, 11.64, 9.03], [-13.16, 13.1, 9.02], [-13.15, 10.82, 12.24], [-8.22, 13.84, 12.24], [-13.15, 11.6, 14.36], [-11.5, 13.06, 14.36], [-11.5, 10.82, 17.57], [-9.86, 13.84, 17.57], [-11.5, 11.6, 19.68], [-13.15, 13.06, 19.68], [-13.15, 10.82, 22.9], [-8.22, 13.84, 22.9], [-13.15, 11.6, 25.01], [-11.5, 13.06, 25.01], [-11.5, 10.84, 28.14], [-9.84, 13.8, 28.27], [-11.58, 11.56, 30.25], [-13.28, 12.98, 30.19], [-4.94, 10.86, 6.94], [-6.58, 9.4, 6.93], [-8.23, 7.16, 9.03], [-9.87, 8.62, 9.02], [-6.57, 10.82, 12.24], [-4.93, 9.35, 12.24], [-6.57, 11.6, 14.36], [-8.22, 8.58, 14.36], [-4.93, 10.82, 17.57], [-6.57, 9.35, 17.57], [-8.22, 7.11, 19.68], [-9.86, 8.58, 19.68], [-6.57, 10.82, 22.9], [-4.93, 9.35, 22.9], [-6.57, 11.6, 25.01], [-8.22, 8.58, 25.01], [-8.16, 6.88, 28.31], [-6.47, 9.84, 28.57], [-8.06, 7.53, 30.51], [-9.87, 8.87, 30.56], [-1.65, 6.38, 6.94], [-3.3, 4.92, 6.93], [-1.65, 7.16, 9.03], [-3.3, 8.62, 9.02], [-3.29, 6.34, 12.24], [-1.64, 4.87, 12.24], [-3.29, 7.11, 14.36], [-4.93, 4.1, 14.36], [-1.64, 6.34, 17.57], [-3.29, 4.87, 17.57], [-1.64, 7.11, 19.68], [-3.29, 8.58, 19.68], [-3.29, 6.34, 22.9], [-1.64, 4.87, 22.9], [-3.29, 7.11, 25.01], [-4.93, 4.1, 25.01], [-1.67, 6.63, 28.16], [-3.31, 5.15, 28.11], [-1.64, 7.49, 30.26], [-3.13, 9.1, 30.22], [-4.94, 6.38, 6.94], [-3.3, 9.4, 6.93], [-4.94, 7.16, 9.03], [-6.58, 8.62, 9.02], [-6.57, 6.34, 12.24], [-4.93, 4.87, 12.24], [-6.57, 7.11, 14.36], [-4.93, 8.58, 14.36], [-4.93, 6.34, 17.57], [-3.29, 9.35, 17.57], [-4.93, 7.11, 19.68], [-6.57, 8.58, 19.68], [-6.57, 6.34, 22.9], [-4.93, 4.87, 22.9], [-6.57, 7.11, 25.01], [-4.93, 8.58, 25.01], [-4.9, 6.59, 28.55], [-3.3, 9.79, 28.12], [-4.75, 8.08, 31.48], [-6.56, 9.22, 30.81], [-14.8, 15.34, 6.94], [-0.01, 0.44, 6.93], [1.64, 2.67, 9.03], [-0.01, 4.14, 9.02], [0.0, 1.85, 12.24], [-14.79, 13.84, 12.24], [0.0, 2.63, 14.36], [1.64, 4.1, 14.36], [-14.79, 15.31, 17.57], [0.0, 0.39, 17.57], [1.64, 2.63, 19.68], [0.0, 4.1, 19.68], [0.0, 1.85, 22.9], [-14.79, 13.84, 22.9], [0.0, 2.63, 25.01], [1.64, 4.1, 25.01], [-14.81, 15.38, 28.1], [-0.07, 0.52, 28.06], [1.59, 2.74, 30.19], [0.06, 4.32, 30.24], [-1.65, 1.89, 6.94], [-0.01, 4.92, 6.93], [-1.65, 2.67, 9.03], [-3.3, 4.14, 9.02], [0.0, 6.34, 12.24], [1.64, 4.87, 12.24], [0.0, 7.11, 14.36], [-1.64, 4.1, 14.36], [-1.64, 1.85, 17.57], [0.0, 4.87, 17.57], [-1.64, 2.63, 19.68], [-3.29, 4.1, 19.68], [0.0, 6.34, 22.9], [1.64, 4.87, 22.9], [0.0, 7.11, 25.01], [-1.64, 4.1, 25.01], [-1.64, 2.07, 28.25], [-0.03, 5.14, 28.14], [-1.61, 2.9, 30.36], [-3.22, 4.43, 30.23], [-8.34, 11.12, 54.39], [-7.24, 8.14, 54.08], [-4.35, 7.62, 54.12], [-11.34, 11.45, 54.03], [-6.71, 9.91, 54.33], [-5.99, 6.87, 54.55], [-11.06, 13.29, 54.2], [-10.15, 10.1, 54.38], [-5.94, 5.62, 52.84], [-9.93, 13.67, 52.69], [-10.05, 9.02, 52.77], [-5.76, 10.28, 52.71], [-12.55, 10.99, 52.63], [-8.39, 12.52, 52.81], [-8.52, 7.72, 52.69], [-4.36, 8.9, 52.7], [-8.35, 11.27, 51.09], [-7.47, 8.07, 51.02], [-4.3, 7.84, 51.04], [-11.5, 11.36, 51.02], [-6.74, 9.88, 51.05], [-5.95, 6.88, 51.11], [-10.98, 13.29, 51.03], [-10.07, 10.04, 51.07], [-5.88, 5.64, 49.41], [-9.95, 13.65, 49.41], [-10.05, 8.99, 49.41], [-5.76, 10.23, 49.41], [-12.49, 10.99, 49.41], [-8.41, 12.52, 49.41], [-8.53, 7.69, 49.41], [-4.32, 8.91, 49.41], [-8.35, 11.24, 47.76], [-7.48, 8.05, 47.76], [-4.3, 7.87, 47.76], [-11.51, 11.35, 47.76], [-6.74, 9.87, 47.76], [-5.94, 6.91, 47.76], [-11.0, 13.3, 47.76], [-10.07, 10.03, 47.76], [-5.88, 5.64, 46.11], [-9.95, 13.65, 46.11], [-10.05, 8.99, 46.11], [-5.76, 10.23, 46.11], [-12.49, 10.99, 46.11], [-8.41, 12.52, 46.11], [-8.53, 7.69, 46.11], [-4.32, 8.91, 46.11], [-8.35, 11.24, 44.46], [-7.48, 8.05, 44.46], [-4.3, 7.87, 44.46], [-11.51, 11.35, 44.46], [-6.74, 9.87, 44.46], [-5.94, 6.91, 44.46], [-11.0, 13.3, 44.46], [-10.07, 10.03, 44.46], [-5.88, 5.64, 42.81], [-9.95, 13.65, 42.81], [-10.05, 8.99, 42.81], [-5.76, 10.23, 42.81], [-12.49, 10.99, 42.81], [-8.41, 12.52, 42.81], [-8.53, 7.69, 42.81], [-4.32, 8.91, 42.81], [-8.35, 11.24, 41.16], [-7.48, 8.05, 41.16], [-4.3, 7.87, 41.16], [-11.51, 11.35, 41.16], [-6.74, 9.87, 41.16], [-5.94, 6.91, 41.16], [-11.0, 13.3, 41.16], [-10.07, 10.03, 41.16], [-5.88, 5.64, 39.51], [-9.95, 13.65, 39.51], [-10.05, 8.99, 39.51], [-5.76, 10.23, 39.51], [-12.49, 10.99, 39.51], [-8.41, 12.52, 39.51], [-8.53, 7.69, 39.51], [-4.32, 8.91, 39.51], [-8.35, 11.24, 37.86], [-7.48, 8.05, 37.86], [-4.3, 7.87, 37.86], [-11.51, 11.35, 37.86], [-6.74, 9.87, 37.86], [-5.94, 6.91, 37.86], [-11.0, 13.3, 37.86], [-10.07, 10.03, 37.86], [-5.88, 5.65, 36.15], [-9.94, 13.69, 36.24], [-10.05, 8.98, 36.23], [-5.77, 10.24, 36.25], [-12.49, 11.01, 36.24], [-8.41, 12.51, 36.16], [-8.54, 7.68, 36.27], [-4.33, 8.92, 36.19], [-8.39, 11.26, 34.47], [-7.49, 8.01, 34.63], [-4.3, 7.85, 34.58], [-11.54, 11.42, 34.59], [-6.83, 9.83, 34.65], [-5.95, 6.88, 34.42], [-10.98, 13.33, 34.57], [-10.11, 10.06, 34.57], [-5.77, 5.75, 32.58], [-9.89, 13.84, 33.05], [-10.02, 8.93, 33.05], [-5.79, 10.3, 33.13], [-12.49, 11.07, 33.01], [-8.46, 12.52, 32.71], [-8.69, 7.63, 33.21], [-4.39, 8.98, 32.9], [-0.12, 4.4, 54.39], [0.98, 1.42, 54.08], [-12.57, 14.34, 54.12], [-3.13, 4.73, 54.03], [1.51, 3.18, 54.33], [-14.21, 13.6, 54.55], [-2.84, 6.56, 54.2], [-1.93, 3.38, 54.38], [-14.16, 12.35, 52.84], [-1.71, 6.94, 52.69], [-1.83, 2.3, 52.77], [2.46, 3.55, 52.71], [-4.33, 4.27, 52.63], [-0.17, 5.79, 52.81], [-0.3, 1.0, 52.69], [-12.58, 15.63, 52.7], [-0.13, 4.54, 51.09], [0.75, 1.34, 51.02], [-12.52, 14.57, 51.04], [-3.29, 4.64, 51.02], [1.48, 3.16, 51.05], [-14.17, 13.6, 51.11], [-2.77, 6.56, 51.03], [-1.85, 3.31, 51.07], [-14.1, 12.36, 49.41], [-1.73, 6.93, 49.41], [-1.83, 2.26, 49.41], [2.46, 3.51, 49.41], [-4.27, 4.26, 49.41], [-0.19, 5.79, 49.41], [-0.31, 0.97, 49.41], [-12.53, 15.64, 49.41], [-0.13, 4.52, 47.76], [0.74, 1.32, 47.76], [-12.51, 14.59, 47.76], [-3.29, 4.63, 47.76], [1.48, 3.14, 47.76], [-14.16, 13.64, 47.76], [-2.78, 6.57, 47.76], [-1.85, 3.31, 47.76], [-14.1, 12.36, 46.11], [-1.73, 6.93, 46.11], [-1.83, 2.26, 46.11], [2.46, 3.51, 46.11], [-4.27, 4.26, 46.11], [-0.19, 5.79, 46.11], [-0.31, 0.97, 46.11], [-12.53, 15.64, 46.11], [-0.13, 4.52, 44.46], [0.74, 1.32, 44.46], [-12.51, 14.59, 44.46], [-3.29, 4.63, 44.46], [1.48, 3.14, 44.46], [-14.16, 13.64, 44.46], [-2.78, 6.57, 44.46], [-1.85, 3.31, 44.46], [-14.1, 12.36, 42.81], [-1.73, 6.93, 42.81], [-1.83, 2.26, 42.81], [2.46, 3.51, 42.81], [-4.27, 4.26, 42.81], [-0.19, 5.79, 42.81], [-0.31, 0.97, 42.81], [-12.53, 15.64, 42.81], [-0.13, 4.52, 41.16], [0.74, 1.32, 41.16], [-12.51, 14.59, 41.16], [-3.29, 4.63, 41.16], [1.48, 3.14, 41.16], [-14.16, 13.64, 41.16], [-2.78, 6.57, 41.16], [-1.85, 3.31, 41.16], [-14.1, 12.36, 39.51], [-1.73, 6.93, 39.51], [-1.83, 2.26, 39.51], [2.46, 3.51, 39.51], [-4.27, 4.26, 39.51], [-0.19, 5.79, 39.51], [-0.31, 0.97, 39.51], [-12.53, 15.64, 39.51], [-0.13, 4.52, 37.86], [0.74, 1.32, 37.86], [-12.51, 14.59, 37.86], [-3.29, 4.63, 37.86], [1.48, 3.14, 37.86], [-14.16, 13.64, 37.86], [-2.78, 6.57, 37.86], [-1.85, 3.31, 37.86], [-14.1, 12.41, 36.16], [-1.71, 6.94, 36.25], [-1.84, 2.24, 36.21], [2.46, 3.52, 36.27], [-4.29, 4.27, 36.26], [-0.2, 5.76, 36.18], [-0.31, 0.96, 36.27], [-12.52, 15.66, 36.24], [-0.19, 4.51, 34.45], [0.74, 1.35, 34.61], [-12.49, 14.67, 34.55], [-3.31, 4.65, 34.59], [1.42, 3.14, 34.67], [-14.12, 13.69, 34.49], [-2.8, 6.58, 34.61], [-1.9, 3.3, 34.56], [-14.05, 12.45, 32.79], [-1.54, 7.02, 33.18], [-1.88, 2.06, 33.04], [2.64, 3.6, 33.27], [-4.39, 4.32, 33.09], [-0.27, 5.76, 32.8], [-0.39, 0.95, 33.14], [-12.5, 15.78, 32.99]], "largest_force_eV_per_A": 0.059}, "notes_on_the_results": {"warnings": ["r²SCAN all but closes P's gap, so its edges are less sure.", "The joined cell has rearranged, moving an atom of P in P by 1.5 Å, and another search could end elsewhere."]}, "run_times": ["structure search with the learned potential PET-MAD and D3 (384 atoms): 911 s on 16 vCPUs (Intel Xeon).", "r²SCAN+rVV10 potentials and edges of a bulk crystal in our DFT code, 2 runs (4 to 8 atoms): 6 to 13 s each on 16 vCPUs (AMD EPYC).", "HSE06 band edges of a bulk crystal in our DFT code, 2 runs (4 to 8 atoms): 7 to 9 s each on 16 vCPUs (AMD EPYC, Intel Xeon).", "r²SCAN+rVV10 relaxation of a slab in our DFT code (384 atoms): 1,650 s on 60 vCPUs (Intel Xeon).", "r²SCAN+rVV10 single point of a slab in our DFT code (384 atoms): 556 s on 60 vCPUs (AMD EPYC).", "r²SCAN+rVV10 relaxation of a slab in our DFT code, 2 runs (160 to 224 atoms): 257 to 551 s each on 16 vCPUs (AMD EPYC).", "r²SCAN+rVV10 single point of a slab in our DFT code, 2 runs (160 to 224 atoms): 88 to 243 s each on 16 vCPUs (AMD EPYC)."]}